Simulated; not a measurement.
{"reaction": "MoO2Br2 + SiHCl3 → MoO2(SiCl3)Br + HBr", "what": "Silylation in the gas: the SiCl3 of SiHCl3 takes the place of Br on Mo, and that leaves with its H.", "about": "One reaction of two uncharged molecules in the gas. The first is a precursor for atomic layer or chemical vapour deposition, a fragment of one or the product of its earlier exchanges, and the other a co-reactant, etchant, by-product or radical that it may meet. Such reactions run where doses overlap, and are only analogues of those on a surface. The reaction was listed by rule, so the same pair may react faster in another way, and its molecules may never have been made. Each is taken as a monomer, though some, such as BH3 and many of Al's, dimerise. Formulas show which atoms are joined, and no multiple bonds.", "method": {"program": "PySCF 2.15.1, in Gaussian basis sets with density fitting. Elements beyond Kr have scalar-relativistic core potentials, and lighter ones no relativity.", "search": "The learned potential OrbMol-v2 searched each molecule's shapes, conformers and spins. It sought the path from random guesses with the bonds half made, and by drawing the free molecules together, and followed each saddle down on both sides. Isomers of one complex are taken to interconvert freely.", "structures": "The lowest few forms of each molecule and the lowest path's saddles were relaxed in ωB97X-D3(BJ), in def2-TZVP with def2-SVP on C and H. So were that path's intermediates, and the reactants' complex and the deepest one where the potential binds them by over 34 kJ/mol, in one whole spin. That functional also gave the harmonic vibrations (by finite differences), the dipoles, the Mayer bond orders and the Hirshfeld charges, whose free atoms are spherical, spin-restricted Hartree–Fock ones.", "energies": "Single points on those structures in def2-TZVPD, with no counterpoise correction. ωB97M-V is the main method, and each molecule has the spin that is lowest in it. Open shells are unrestricted, and so is a singlet saddle, pair's complex or molecule with a partly filled d shell, where ωB97X-D3(BJ) finds that lower. Those states were tested for stability only in that functional, from which the others start. The d⁰ molecules of Cr, Ru and Os were tested too, unless a doubt says otherwise, but are taken as open shells only where all four functionals prefer that by 8 kJ/mol or more, since exact exchange favours it. Other singlet molecules are restricted and untested. r²SCAN has no exact exchange, and usually puts barriers too low. Spin–orbit coupling is left out, but for the levels of free O, OH and halogen atoms, which are from separate first-order PBE0 runs in our DFT code.", "CCSD(T)": "On restricted Hartree–Fock orbitals with a frozen core, in def2-TZVPP, plus MP2's change on going to def2-QZVPP. It isn't extrapolated to a complete basis. Transition metals' outer s and p shells, and the d shells of Ga to Br and In to I, are correlated in these valence bases with no counterpoise correction, which overbinds their saddles and complexes (by up to 26 kJ/mol, or 39%, in a few tests in MP2).", "thermal_terms": "Ideal gases at 1 bar, of rigid rotors with unscaled harmonic vibrations, each in one conformer. The entropy of modes under about 100 cm⁻¹ is damped by Grimme's formula. All the methods share these terms.", "rates": "Transition-state theory from the free reactants over each saddle, with Eckart's tunnelling. That is in series with their meeting, as hard spheres 5 Å across, and with the products' parting, by detailed balance with such a meeting (or for a single product, with its falling apart at kT/h). They're forward rates, in the limit of high pressure, with any complex in a steady state. An error of 10 kJ/mol changes one eightfold at 300 °C. The shared entropies' error can be tenfold too, and isn't in the spread."}, "known_errors": ["Against measurements on small molecules, ωB97M-V missed three of our five marks. Its reaction enthalpies are off by 7 kJ/mol on average (8%) in 27 cases with no transition metal, which passed, and by 20 (24%) in 14 with one, which missed. Its 16 rates of abstraction are off threefold on average, which passed. Its 12 other rates are off twentyfold, and their changes between like cases by 106%, which missed. The worst are its only two of transition metals: Ti(NMe2)4 with NH3 is ten million times too slow, for no known reason, and Fe(CO)4 with H2, which changes spin, 20,000 times too fast. Its 20 activation energies are off by 7 kJ/mol (42%), which missed. In that order CCSD(T), which lacks that Ti case, is off by 6%, 16%, elevenfold, eightfold and 21%. Four more cases have no calculated rate. Nearly all the rates are of silanes and germanes, and none is of Mo, W, Ru, Rh or Ir, nor of an exchange between centres, a silylation, an addition to an oxo or a transfer of O.", "In 47 random cases with a rate, most of them small, a separate search from other random starts gave one over ten times higher in 1 (2%), by 300,000 times, and over ten times lower in 2.", "DFT refines only the potential's lowest saddle for a stage, unless that fails. "], "molecules": {"MoO2Br2": {"spin": "singlet", "reacting_bonds": ["Mo–Br 2.38 Å, order 1.03"], "charges_e": ["Mo +0.83"], "dipole_D": 1.25, "symmetry_number": 2}, "SiHCl3": {"spin": "singlet", "reacting_bonds": ["H–Si 1.47 Å, order 0.94"], "dipole_D": 0.83, "symmetry_number": 3}, "MoO2(SiCl3)Br": {"spin": "singlet", "reacting_bonds": ["Mo–Si 2.53 Å, order 0.89"], "charges_e": ["Mo +0.74"], "dipole_D": 1.32, "symmetry_number": 1}, "HBr": {"spin": "singlet", "reacting_bonds": ["H–Br 1.42 Å, order 0.99"], "dipole_D": 0.95, "symmetry_number": 1}}, "reaction_enthalpy_at_298_K_kJ_mol": {"ωB97M-V": 116.3, "PW6B95-D3(BJ)": 118.9, "PBE0-D3(BJ)": 114.8, "r²SCAN-D4": 129.7, "CCSD(T)": 122.3, "range": "14.9 kJ/mol, 12% of their mean size", "signs": "agree"}, "of_which_zero_point_kJ_mol": -8.1, "reaction_entropy_at_298_K_J_mol_K": -8.7, "ωB97M-V_reaction_free_energy_at_1_bar_kJ_mol": {"100 °C": 120.5, "200 °C": 122.7, "300 °C": 124.9, "400 °C": 127.3}, "paths": [{"whole_spin": "singlet", "tries": 192, "path": "The lowest found. A lower one may exist.", "stages": [{"saddle_between": "the reactants' complex and the products' complex, by descents in DFT", "imaginary_mode_cm-1": "386i", "enthalpy_over_the_free_reactants_at_298_K_kJ_mol": {"ωB97M-V": 175.1, "PW6B95-D3(BJ)": 166.3, "PBE0-D3(BJ)": 155.0, "r²SCAN-D4": 165.4, "CCSD(T)": 169.7, "range": "20.1 kJ/mol, 12% of their mean size", "signs": "agree"}, "of_which_zero_point_kJ_mol": -8.0, "entropy_at_298_K_J_mol_K": -155.5, "parting": ["Mo–Br 2.74 Å, order 0.53", "H–Si 2.01 Å, order 0.12"], "forming": ["Mo–Si 2.66 Å, order 0.71", "H–Br 1.53 Å, order 0.64"], "other_bonds_between_the_two": ["Mo–H 2.09 Å, order 0.15"], "charge_on_the_first_reactants_atoms_e": -0.02, "structure_Å": "Mo 0.00 0.00 0.00; Br -1.60 0.47 1.79; Br -2.34 -0.30 -1.40; O 1.04 1.30 -0.01; O 0.85 -1.36 0.45; Cl 0.66 1.32 -3.58; Si 1.04 -0.31 -2.42; H -0.88 -0.39 -1.86; Cl 0.50 -1.98 -3.46; Cl 3.02 -0.42 -2.03"}]}], "rates": {"°C": [100, 200, 300, 400], "log10_rate_constant_cm3_per_molecule_and_s": {"ωB97M-V": [-39.1, -33.9, -30.5, -28.0], "PW6B95-D3(BJ)": [-37.9, -33.0, -29.7, -27.4], "PBE0-D3(BJ)": [-36.3, -31.7, -28.6, -26.5], "r²SCAN-D4": [-37.8, -32.8, -29.6, -27.3], "CCSD(T)": [-38.4, -33.3, -30.0, -27.6], "range": [2.8, 2.2, 1.9, 1.5]}, "ωB97M-V_log10_chance_per_collision": [-29.5, -24.3, -20.9, -18.5], "ωB97M-V_limited_at_300_°C_by": "a saddle", "ωB97M-V_tunnelling_factor_at_the_highest_saddle": [1.1, 1.1, 1.0, 1.0]}, "doubts": ["Some of these results are doubtful; see the notes after them."], "notes_on_the_results": {"doubts": ["In ωB97X-D3(BJ) MoO2(SiCl3)Br has a singlet form at least 41 kJ/mol lower, in which a new Si–O bond has formed, so it may not last."]}, "run_times": ["search over shapes, conformers and spins, with the learned potential OrbMol-v2, 4 runs (2 to 8 atoms): 14 to 23 s each on 4 vCPUs (AMD EPYC).", "ωB97X-D3(BJ) relaxations and vibrations, and single points in four functionals, in PySCF, 2 runs (5 atoms): 83 to 280 s each on 8 vCPUs (AMD EPYC, Intel Xeon).", "ωB97X-D3(BJ) relaxations and vibrations, and single points in four functionals, in PySCF (8 atoms): 750 s on 16 vCPUs (AMD EPYC).", "ωB97X-D3(BJ) relaxations and vibrations, and single points in four functionals, in PySCF (2 atoms): 10 s on 4 vCPUs (AMD EPYC).", "search for a reaction's path, with the learned potential OrbMol-v2, 2 runs (10 atoms): 170 to 251 s each on 16 vCPUs (AMD EPYC, Intel Xeon).", "ωB97X-D3(BJ) saddle search and vibrations, and single points in four functionals, in PySCF (10 atoms): 4,005 s on 16 vCPUs (AMD EPYC).", "CCSD(T) in a triple-zeta basis, and MP2 in that and a quadruple-zeta one, in PySCF (10 atoms): 4,825 s on 32 vCPUs (AMD EPYC).", "CCSD(T) in a triple-zeta basis, and MP2 in that and a quadruple-zeta one, in PySCF (5 atoms): 796 s on 8 vCPUs (AMD EPYC).", "CCSD(T) in a triple-zeta basis, and MP2 in that and a quadruple-zeta one, in PySCF, 2 runs (2 to 5 atoms): 6 to 143 s each on 4 vCPUs (AMD EPYC).", "CCSD(T) in a triple-zeta basis, and MP2 in that and a quadruple-zeta one, in PySCF (8 atoms): 3,083 s on 16 vCPUs (AMD EPYC)."]}